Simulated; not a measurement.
{"series": "Adsorption of AlMe2(OiPr) on NHx-ended nitrides", "what_changes": "the nitride", "about": "These values are gathered from the members' own records, and the series may have further members that aren't given here. A pair of members is compared in the methods that have both. The methods disagree on it if two put it in opposite orders, each by more than any stated margin, and it's otherwise too close to tell if one is within that margin. Signs are counted likewise. A percentage is null where the mean size is within the margin. Agreement between methods doesn't show that they're right.", "quantities": [{"quantity": "adsorption energy, in eV", "methods_and_checks": ["Plane-wave PAW DFT, with one adsorbate in a periodic slab's cell. A learned potential proposed the poses, r²SCAN+rVV10 relaxed the best, and the other functionals took its lowest structure, which they relaxed again on metals and left as it was elsewhere, so another form may be lower in them. Each value is for the lowest structure found in which the adsorbate stays whole, counted from the clean slab and the free adsorbate, and is negative for binding. A member that reacted in every start, or in effect in its lowest structure, is missing. Reactions weren't searched for and no barrier was calculated, so a member with no remark on a lower product may be only metastable too. Members can also differ in their cell, as each one's coverage shows, and unlike surfaces in their slab's thickness and in how fully they're ended."], "members": [{"member": "AlN(0001), with NH₂ on three in four of the top Al atoms and NH₃ on the rest", "note": "1.0 per nm²; Al bonded to the surface's N at 2.00 Å, hydrogen-bonded; counted from the monomer, though its vapour can be largely dimers; its class is unchecked against measurements", "r²SCAN+rVV10": -1.54, "rev-vdW-DF2": -1.3, "RPBE-D3": -1.32, "HSE06-D3": -1.61, "ωB97M-V": -1.53}, {"member": "β-Si₃N₄(0001) with 6.0 NH₂ and 6.0 NH per nm²", "note": "0.7 per nm²; Al bonded to the surface's N at 1.99 Å, hydrogen-bonded; counted from the monomer, though its vapour can be largely dimers; its class is unchecked against measurements", "r²SCAN+rVV10": -1.84, "rev-vdW-DF2": -1.58, "RPBE-D3": -1.69, "HSE06-D3": -1.89, "ωB97M-V": -1.83}, {"member": "TiN(111), with a full layer of NH in the places of the next N", "note": "1.1 per nm²; Al bonded to the surface's N at 1.98 Å, hydrogen-bonded; counted from the monomer, though its vapour can be largely dimers; its class is unchecked against measurements", "r²SCAN+rVV10": -1.39, "rev-vdW-DF2": -1.17, "vdW-DF2": -0.8}, {"member": "GaN(0001), with NH₂ on three in four of the top Ga atoms and NH₃ on the rest", "note": "1.0 per nm²; Al bonded to the surface's N at 2.01 Å, hydrogen-bonded; counted from the monomer, though its vapour can be largely dimers; its class is unchecked against measurements", "r²SCAN+rVV10": -1.54, "rev-vdW-DF2": -1.28, "RPBE-D3": -1.28, "HSE06-D3": -1.6, "ωB97M-V": -1.51}, {"member": "θ-TaN(0001), with a full layer of NH in the places of the next N", "note": "1.1 per nm²; Al bonded to the surface's N at 2.00 Å, hydrogen-bonded; counted from the monomer, though its vapour can be largely dimers; its class is unchecked against measurements", "r²SCAN+rVV10": -1.27, "rev-vdW-DF2": -1.0, "vdW-DF2": -0.67}], "agreement": {"margin": 0.05, "all methods": {"on_each_member's_sign": {"agree": 5, "disagree": 0}, "on_each_pair's_order": {"agree": 9, "disagree": 0, "too_close_to_tell": 1}}, "rev-vdW-DF2 against r²SCAN+rVV10": {"on_each_member's_sign": {"agree": 5, "disagree": 0}, "on_each_pair's_order": {"agree": 9, "disagree": 0, "too_close_to_tell": 1}, "mean_difference": 0.25, "mean_absolute_difference_as_percent_of_the_mean_size": 16.5, "mean_absolute_difference_in_changes_between_members_as_percent_of_their_mean_size": 9.3}, "RPBE-D3 against r²SCAN+rVV10": {"on_each_member's_sign": {"agree": 3, "disagree": 0}, "on_each_pair's_order": {"agree": 2, "disagree": 0, "too_close_to_tell": 1}, "mean_difference": 0.21, "mean_absolute_difference_as_percent_of_the_mean_size": 12.8, "mean_absolute_difference_in_changes_between_members_as_percent_of_their_mean_size": 36.7}, "HSE06-D3 against r²SCAN+rVV10": {"on_each_member's_sign": {"agree": 3, "disagree": 0}, "on_each_pair's_order": {"agree": 2, "disagree": 0, "too_close_to_tell": 1}, "mean_difference": -0.06, "mean_absolute_difference_as_percent_of_the_mean_size": 3.7, "mean_absolute_difference_in_changes_between_members_as_percent_of_their_mean_size": 6.7}, "ωB97M-V against r²SCAN+rVV10": {"on_each_member's_sign": {"agree": 3, "disagree": 0}, "on_each_pair's_order": {"agree": 2, "disagree": 0, "too_close_to_tell": 1}, "mean_difference": 0.0167, "mean_absolute_difference_as_percent_of_the_mean_size": 1.0, "mean_absolute_difference_in_changes_between_members_as_percent_of_their_mean_size": 6.7}, "vdW-DF2 against r²SCAN+rVV10": {"on_each_member's_sign": {"agree": 2, "disagree": 0}, "on_each_pair's_order": {"agree": 1, "disagree": 0}, "mean_difference": 0.595, "mean_absolute_difference_as_percent_of_the_mean_size": 44.7, "mean_absolute_difference_in_changes_between_members_as_percent_of_their_mean_size": 8.3}}}]}